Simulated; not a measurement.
{"series": "Thermal ALD from Co(Me-amd)2 and Si2H6", "what_changes": "the film or its face", "about": "These values are gathered from the members' own records, and the series may have further members that aren't given here. A pair of members is compared in the methods that have both. The methods disagree on it if two put it in opposite orders, each by more than any stated margin, and it's otherwise too close to tell if one is within that margin. Signs are counted likewise. A percentage is null where the mean size is within the margin. Agreement between methods doesn't show that they're right.", "quantities": [{"quantity": "the lowest temperature at which the precursor by itself goes on depositing its metal, or a carbide, nitride, oxide or phosphide of it, in K", "methods_and_checks": ["Our own mean-field simulations of thermal ALD on one face of the film, every 25 °C from 50 to 650 °C, with rate constants from plane-wave DFT: rev-vdW-DF2's structures and vibrations, and each functional's single points. Doses are 10 Pa of the precursor for 2 s and 100 Pa of each co-reactant for 10 s. optB88-vdW is close kin to rev-vdW-DF2, and RPBE has no dispersion, which can give a molecule a false barrier to landing. The model has only the film's own surface and buries free carbon only where a quantity says so, so it can miss the decomposition that ends a real window. It assumes that by-products never return, so that an uphill cycle can run, that a dose of Si or B limits itself, and that just one layer of a compound film can react in a cycle, and mixes freely. It also assumes that H and a co-reactant's own species don't crowd the precursor's, though in DFT's layers they do. Many windows rest on that, so a note gives rev-vdW-DF2's value with shared crowding where it differs. Each cycle has its own list of steps, whose choice can change a carbon-bearing precursor's growth hundreds of times, and decide whether there is any. A full layer can jam, since a step's products need their whole size in it, which can give a false lack of growth. Growth can be very sensitive to those sizes: making one residue 7% smaller cut one cycle's a hundredfold, and giving fragments that differ only in H their own sizes, in place of one, moved some onsets by over 200 K, in several functionals alike. Growth counts as the film's where it's near its composition, the precursor doesn't go on depositing with its residues, and no one foreign solid stays favoured, with over one atom a nm² of its foreign elements on the face, through all the doses (in unlimited growth, the precursor's) of the last cycle, or of most of the last ones where they swing. One usually is after some dose, so a real film may be impure. Growth doesn't count as self-limited where a longer dose of the precursor, or of a co-reactant with Al or Zn, was found to raise the deposit steeply, to several layers. All four functionals put every checked deposition from a halide, a carbonyl or RuO4 too far uphill, by about half of its enthalpy's mean size, so a lack of growth, or etching, may be false even where they agree. This model missed our pass mark against published processes (70% of each outcome right, and temperatures within 50 K, better than guessing their median and 75% in order). So did an earlier version, whose cases guided its changes. It ran at its own doses, on flat faces, and is fitted to no case, but wasn't built blind to any. Growth counted, self-limited or not, at any temperature that the paper tried, unless one foreign solid stayed favoured. The figures are rev-vdW-DF2's. Its new cases are too few for a pass. Of 6 processes that grew the metal, it grew it in 3, but all of those are just old cases with one more dose. In 6 that grew an oxide or a nitride, it grew no metal, but nothing else either. For 7 precursors, its temperatures of decomposition were a mean 219 K from the published ones (42% of the absolute temperature; +162 K with its sign), or 120 K (23%; +40 K) if their carbon can become graphite, against 85 K for guessing their median. Many of the published ones are only upper bounds, and one is disputed. On the old cases, which are no test of the changes, it grew the metal in 19 of the 24 that did (RPBE in 4, and rev-vdW-DF2 in 2 if every adsorbate crowds every other), and wrongly in 3 of the 11 that didn't. It was off by 78 K (16%; +58 K) in 18 lowest reported temperatures of growth, against 47 K for guessing, and by 267 K (50%; +255 K) in 8 of decomposition, or 126 K (24%; +37 K) with graphite, against 86 K. Temperatures outside 50 to 650 °C count as those ends, and without graphite 9 of the 15 precursors didn't decompose below 650 °C. Most of the processes that grew the metal burn the ligands of Ru, Rh or Ir, and none confirms the model's growth from a chloride, or of a silicide or an aluminide. The model also missed our pass mark on published processes for Co, Cu, Ni, Pt, W and four nitrides, with no silicide or aluminide among them. They were listed beforehand, but the model was then changed after runs on closely related cycles, and a few weren't calculated. In rev-vdW-DF2 it grew the metal in 13 of 15 that did (7 if every adsorbate crowds every other, and 4 in RPBE), though two of those were only a Cu precursor's own decomposition. The count stayed at 13 until more of nitrogen's steps were added, which made it 14, but that came after these results had been seen, so the gain is no test. It grew the metal in just 2 of 12 more that had been set aside as poorer tests. It grew a conducting nitride in 2 of 10 that did, and only from 450 °C. Of 28 that gave an oxide, another nitride or nothing, it wrongly grew the conductor in 11 (4 with that crowding), and nothing in 14. With O₂ or O₃ as the only co-reactant, all 12 processes of Co, Cu, Ni and W really gave oxides, but it gave the metal in 7. It was off by a mean 122 K (23% of the absolute temperature; +89 K with its sign) in 11 lowest reported temperatures of growth, most of all on the nitrides, against 79 K for guessing their median. In 11 temperatures of decomposition, many only bounds and none on Cu or Ni, it was off by 264 K (51%; +264 K), or 135 K (26%; +84 K) with graphite, against 66 K. Those figures count as 650 °C the 2 that didn't grow below that, and the 7 that didn't decompose (1 with graphite)."], "members": [{"member": "Co(0001)", "note": "No temperature can be given in rev-vdW-DF2, r²SCAN+rVV10, optB88-vdW and RPBE. The precursor's carbon has no sink in the model's main runs, so any that stays shuts the face, and limits the growth by assumption. A lack of deposition by the precursor alone, or a window's upper end, is therefore no sign that it's stable. In the other limit, if its carbon can also become graphite with no barrier, which may be too easy, the precursor alone first goes on depositing at 250 °C in rev-vdW-DF2. Only bare C atoms and chains become graphite, so any other fragments can jam the face, and delay that by over 100 K. Each functional takes free Co(Me-amd)2 at its own lowest spin, with 1 unpaired electron in rev-vdW-DF2, but 3 in r²SCAN+rVV10. On the face they all began from rev-vdW-DF2's spin, so one that favours another may bind it too weakly, by up to several tenths of an eV. Near or below the simulated amounts of C*, DFT's layers rebuild the face or react, so their saturation is unsure, and a real face may go on reacting."}, {"member": "CoSi(100)", "note": "Perhaps lower in rev-vdW-DF2, optB88-vdW and RPBE. With shared crowding, 348 K. Any metal from the precursor by itself grows at this compound face's rates, though it would soon cover the face, so such growth may be false. As the precursor lands, a ligand already lets go of much of its hold on the metal, so its binding includes that, and its first barriers aren't those of the whole molecule. Whether a search finds such a form is partly chance, and can make similar precursors' binding differ by over 2 eV. The precursor's carbon has no sink in the model's main runs, so any that stays shuts the face, and limits the growth by assumption. A lack of deposition by the precursor alone, or a window's upper end, is therefore no sign that it's stable. In the other limit, if its carbon can also become graphite with no barrier, which may be too easy, the precursor alone first goes on depositing at 50 °C in rev-vdW-DF2. Only bare C atoms and chains become graphite, so any other fragments can jam the face, and delay that by over 100 K. Each functional takes free Co(Me-amd)2 at its own lowest spin, with 1 unpaired electron in rev-vdW-DF2, but 3 in r²SCAN+rVV10. On the face they all began from rev-vdW-DF2's spin, so one that favours another may bind it too weakly, by up to several tenths of an eV.", "rev-vdW-DF2": 323.0, "r²SCAN+rVV10": 423.0, "optB88-vdW": 323.0, "RPBE": 323.0}, {"member": "CoSi₂(110)", "note": "No temperature can be given in rev-vdW-DF2, r²SCAN+rVV10, optB88-vdW and RPBE. The precursor's carbon has no sink in the model's main runs, so any that stays shuts the face, and limits the growth by assumption. A lack of deposition by the precursor alone, or a window's upper end, is therefore no sign that it's stable. In the other limit, if its carbon can also become graphite with no barrier, which may be too easy, the precursor alone first goes on depositing at 350 °C in rev-vdW-DF2. Only bare C atoms and chains become graphite, so any other fragments can jam the face, and delay that by over 100 K. Each functional takes free Co(Me-amd)2 at its own lowest spin, with 1 unpaired electron in rev-vdW-DF2, but 3 in r²SCAN+rVV10. On the face they all began from rev-vdW-DF2's spin, so one that favours another may bind it too weakly, by up to several tenths of an eV."}, {"member": "CoSi₂(111)", "note": "With shared crowding, 573 K. Any metal from the precursor by itself grows at this compound face's rates, though it would soon cover the face, so such growth may be false. As the precursor lands, a ligand already lets go of much of its hold on the metal, so its binding includes that, and its first barriers aren't those of the whole molecule. Whether a search finds such a form is partly chance, and can make similar precursors' binding differ by over 2 eV. The precursor's carbon has no sink in the model's main runs, so any that stays shuts the face, and limits the growth by assumption. A lack of deposition by the precursor alone, or a window's upper end, is therefore no sign that it's stable. In the other limit, if its carbon can also become graphite with no barrier, which may be too easy, the precursor alone first goes on depositing at 250 °C in rev-vdW-DF2. Only bare C atoms and chains become graphite, so any other fragments can jam the face, and delay that by over 100 K. Each functional takes free Co(Me-amd)2 at its own lowest spin, with 1 unpaired electron in rev-vdW-DF2, but 3 in r²SCAN+rVV10. On the face they all began from rev-vdW-DF2's spin, so one that favours another may bind it too weakly, by up to several tenths of an eV.", "rev-vdW-DF2": 523.0, "r²SCAN+rVV10": 448.0, "optB88-vdW": 548.0, "RPBE": 748.0}], "agreement": {"margin": 25.0, "all methods but RPBE": {"on_each_member's_sign": {"agree": 2, "disagree": 0}, "on_each_pair's_order": {"agree": 0, "disagree": 0, "too_close_to_tell": 1}}, "all methods": {"on_each_member's_sign": {"agree": 2, "disagree": 0}, "on_each_pair's_order": {"agree": 0, "disagree": 0, "too_close_to_tell": 1}}, "r²SCAN+rVV10 against rev-vdW-DF2": {"on_each_member's_sign": {"agree": 2, "disagree": 0}, "on_each_pair's_order": {"agree": 0, "disagree": 0, "too_close_to_tell": 1}, "mean_difference": 12.5, "mean_absolute_difference_as_percent_of_the_mean_size": 20.7, "mean_absolute_difference_in_changes_between_members_as_percent_of_their_mean_size": 87.5}, "optB88-vdW against rev-vdW-DF2": {"on_each_member's_sign": {"agree": 2, "disagree": 0}, "on_each_pair's_order": {"agree": 1, "disagree": 0}, "mean_difference": 12.5, "mean_absolute_difference_as_percent_of_the_mean_size": 3.0, "mean_absolute_difference_in_changes_between_members_as_percent_of_their_mean_size": 12.5}, "RPBE against rev-vdW-DF2": {"on_each_member's_sign": {"agree": 2, "disagree": 0}, "on_each_pair's_order": {"agree": 1, "disagree": 0}, "mean_difference": 112.0, "mean_absolute_difference_as_percent_of_the_mean_size": 26.6, "mean_absolute_difference_in_changes_between_members_as_percent_of_their_mean_size": 112.5}}}, {"quantity": "the lowest temperature at which one dose of the precursor by itself leaves a C atom a nm² in broken ligands, in K", "methods_and_checks": ["Our own mean-field simulations of thermal ALD on one face of the film, every 25 °C from 50 to 650 °C, with rate constants from plane-wave DFT: rev-vdW-DF2's structures and vibrations, and each functional's single points. Doses are 10 Pa of the precursor for 2 s and 100 Pa of each co-reactant for 10 s. optB88-vdW is close kin to rev-vdW-DF2, and RPBE has no dispersion, which can give a molecule a false barrier to landing. The model has only the film's own surface and buries free carbon only where a quantity says so, so it can miss the decomposition that ends a real window. It assumes that by-products never return, so that an uphill cycle can run, that a dose of Si or B limits itself, and that just one layer of a compound film can react in a cycle, and mixes freely. It also assumes that H and a co-reactant's own species don't crowd the precursor's, though in DFT's layers they do. Many windows rest on that, so a note gives rev-vdW-DF2's value with shared crowding where it differs. Each cycle has its own list of steps, whose choice can change a carbon-bearing precursor's growth hundreds of times, and decide whether there is any. A full layer can jam, since a step's products need their whole size in it, which can give a false lack of growth. Growth can be very sensitive to those sizes: making one residue 7% smaller cut one cycle's a hundredfold, and giving fragments that differ only in H their own sizes, in place of one, moved some onsets by over 200 K, in several functionals alike. Growth counts as the film's where it's near its composition, the precursor doesn't go on depositing with its residues, and no one foreign solid stays favoured, with over one atom a nm² of its foreign elements on the face, through all the doses (in unlimited growth, the precursor's) of the last cycle, or of most of the last ones where they swing. One usually is after some dose, so a real film may be impure. Growth doesn't count as self-limited where a longer dose of the precursor, or of a co-reactant with Al or Zn, was found to raise the deposit steeply, to several layers. All four functionals put every checked deposition from a halide, a carbonyl or RuO4 too far uphill, by about half of its enthalpy's mean size, so a lack of growth, or etching, may be false even where they agree. This model missed our pass mark against published processes (70% of each outcome right, and temperatures within 50 K, better than guessing their median and 75% in order). So did an earlier version, whose cases guided its changes. It ran at its own doses, on flat faces, and is fitted to no case, but wasn't built blind to any. Growth counted, self-limited or not, at any temperature that the paper tried, unless one foreign solid stayed favoured. The figures are rev-vdW-DF2's. Its new cases are too few for a pass. Of 6 processes that grew the metal, it grew it in 3, but all of those are just old cases with one more dose. In 6 that grew an oxide or a nitride, it grew no metal, but nothing else either. For 7 precursors, its temperatures of decomposition were a mean 219 K from the published ones (42% of the absolute temperature; +162 K with its sign), or 120 K (23%; +40 K) if their carbon can become graphite, against 85 K for guessing their median. Many of the published ones are only upper bounds, and one is disputed. On the old cases, which are no test of the changes, it grew the metal in 19 of the 24 that did (RPBE in 4, and rev-vdW-DF2 in 2 if every adsorbate crowds every other), and wrongly in 3 of the 11 that didn't. It was off by 78 K (16%; +58 K) in 18 lowest reported temperatures of growth, against 47 K for guessing, and by 267 K (50%; +255 K) in 8 of decomposition, or 126 K (24%; +37 K) with graphite, against 86 K. Temperatures outside 50 to 650 °C count as those ends, and without graphite 9 of the 15 precursors didn't decompose below 650 °C. Most of the processes that grew the metal burn the ligands of Ru, Rh or Ir, and none confirms the model's growth from a chloride, or of a silicide or an aluminide. The model also missed our pass mark on published processes for Co, Cu, Ni, Pt, W and four nitrides, with no silicide or aluminide among them. They were listed beforehand, but the model was then changed after runs on closely related cycles, and a few weren't calculated. In rev-vdW-DF2 it grew the metal in 13 of 15 that did (7 if every adsorbate crowds every other, and 4 in RPBE), though two of those were only a Cu precursor's own decomposition. The count stayed at 13 until more of nitrogen's steps were added, which made it 14, but that came after these results had been seen, so the gain is no test. It grew the metal in just 2 of 12 more that had been set aside as poorer tests. It grew a conducting nitride in 2 of 10 that did, and only from 450 °C. Of 28 that gave an oxide, another nitride or nothing, it wrongly grew the conductor in 11 (4 with that crowding), and nothing in 14. With O₂ or O₃ as the only co-reactant, all 12 processes of Co, Cu, Ni and W really gave oxides, but it gave the metal in 7. It was off by a mean 122 K (23% of the absolute temperature; +89 K with its sign) in 11 lowest reported temperatures of growth, most of all on the nitrides, against 79 K for guessing their median. In 11 temperatures of decomposition, many only bounds and none on Cu or Ni, it was off by 264 K (51%; +264 K), or 135 K (26%; +84 K) with graphite, against 66 K. Those figures count as 650 °C the 2 that didn't grow below that, and the 7 that didn't decompose (1 with graphite)."], "members": [{"member": "Co(0001)", "note": "None up to 923 K in RPBE. Perhaps lower in rev-vdW-DF2, r²SCAN+rVV10 and optB88-vdW. The precursor's carbon has no sink in the model's main runs, so any that stays shuts the face, and limits the growth by assumption. A lack of deposition by the precursor alone, or a window's upper end, is therefore no sign that it's stable. In the other limit, if its carbon can also become graphite with no barrier, which may be too easy, the precursor alone first goes on depositing at 250 °C in rev-vdW-DF2. Only bare C atoms and chains become graphite, so any other fragments can jam the face, and delay that by over 100 K. Each functional takes free Co(Me-amd)2 at its own lowest spin, with 1 unpaired electron in rev-vdW-DF2, but 3 in r²SCAN+rVV10. On the face they all began from rev-vdW-DF2's spin, so one that favours another may bind it too weakly, by up to several tenths of an eV. Near or below the simulated amounts of C*, DFT's layers rebuild the face or react, so their saturation is unsure, and a real face may go on reacting.", "rev-vdW-DF2": 323.0, "r²SCAN+rVV10": 323.0, "optB88-vdW": 323.0}, {"member": "CoSi(100)", "note": "Perhaps lower in rev-vdW-DF2, r²SCAN+rVV10 and optB88-vdW. Any metal from the precursor by itself grows at this compound face's rates, though it would soon cover the face, so such growth may be false. As the precursor lands, a ligand already lets go of much of its hold on the metal, so its binding includes that, and its first barriers aren't those of the whole molecule. Whether a search finds such a form is partly chance, and can make similar precursors' binding differ by over 2 eV. The precursor's carbon has no sink in the model's main runs, so any that stays shuts the face, and limits the growth by assumption. A lack of deposition by the precursor alone, or a window's upper end, is therefore no sign that it's stable. In the other limit, if its carbon can also become graphite with no barrier, which may be too easy, the precursor alone first goes on depositing at 50 °C in rev-vdW-DF2. Only bare C atoms and chains become graphite, so any other fragments can jam the face, and delay that by over 100 K. Each functional takes free Co(Me-amd)2 at its own lowest spin, with 1 unpaired electron in rev-vdW-DF2, but 3 in r²SCAN+rVV10. On the face they all began from rev-vdW-DF2's spin, so one that favours another may bind it too weakly, by up to several tenths of an eV.", "rev-vdW-DF2": 323.0, "r²SCAN+rVV10": 323.0, "optB88-vdW": 323.0, "RPBE": 348.0}, {"member": "CoSi₂(110)", "note": "None up to 923 K in RPBE. Perhaps lower in rev-vdW-DF2, r²SCAN+rVV10 and optB88-vdW. The precursor's carbon has no sink in the model's main runs, so any that stays shuts the face, and limits the growth by assumption. A lack of deposition by the precursor alone, or a window's upper end, is therefore no sign that it's stable. In the other limit, if its carbon can also become graphite with no barrier, which may be too easy, the precursor alone first goes on depositing at 350 °C in rev-vdW-DF2. Only bare C atoms and chains become graphite, so any other fragments can jam the face, and delay that by over 100 K. Each functional takes free Co(Me-amd)2 at its own lowest spin, with 1 unpaired electron in rev-vdW-DF2, but 3 in r²SCAN+rVV10. On the face they all began from rev-vdW-DF2's spin, so one that favours another may bind it too weakly, by up to several tenths of an eV.", "rev-vdW-DF2": 323.0, "r²SCAN+rVV10": 323.0, "optB88-vdW": 323.0}, {"member": "CoSi₂(111)", "note": "Perhaps lower in rev-vdW-DF2, r²SCAN+rVV10, optB88-vdW and RPBE. With shared crowding, 398 K. Any metal from the precursor by itself grows at this compound face's rates, though it would soon cover the face, so such growth may be false. As the precursor lands, a ligand already lets go of much of its hold on the metal, so its binding includes that, and its first barriers aren't those of the whole molecule. Whether a search finds such a form is partly chance, and can make similar precursors' binding differ by over 2 eV. The precursor's carbon has no sink in the model's main runs, so any that stays shuts the face, and limits the growth by assumption. A lack of deposition by the precursor alone, or a window's upper end, is therefore no sign that it's stable. In the other limit, if its carbon can also become graphite with no barrier, which may be too easy, the precursor alone first goes on depositing at 250 °C in rev-vdW-DF2. Only bare C atoms and chains become graphite, so any other fragments can jam the face, and delay that by over 100 K. Each functional takes free Co(Me-amd)2 at its own lowest spin, with 1 unpaired electron in rev-vdW-DF2, but 3 in r²SCAN+rVV10. On the face they all began from rev-vdW-DF2's spin, so one that favours another may bind it too weakly, by up to several tenths of an eV.", "rev-vdW-DF2": 323.0, "r²SCAN+rVV10": 323.0, "optB88-vdW": 323.0, "RPBE": 323.0}], "agreement": {"margin": 25.0, "all methods but RPBE": {"on_each_member's_sign": {"agree": 4, "disagree": 0}, "on_each_pair's_order": {"agree": 0, "disagree": 0, "too_close_to_tell": 6}}, "all methods": {"on_each_member's_sign": {"agree": 4, "disagree": 0}, "on_each_pair's_order": {"agree": 0, "disagree": 0, "too_close_to_tell": 6}}, "r²SCAN+rVV10 against rev-vdW-DF2": {"on_each_member's_sign": {"agree": 4, "disagree": 0}, "on_each_pair's_order": {"agree": 0, "disagree": 0, "too_close_to_tell": 6}, "mean_difference": 0.0, "mean_absolute_difference_as_percent_of_the_mean_size": 0.0, "mean_absolute_difference_in_changes_between_members_as_percent_of_their_mean_size": null}, "optB88-vdW against rev-vdW-DF2": {"on_each_member's_sign": {"agree": 4, "disagree": 0}, "on_each_pair's_order": {"agree": 0, "disagree": 0, "too_close_to_tell": 6}, "mean_difference": 0.0, "mean_absolute_difference_as_percent_of_the_mean_size": 0.0, "mean_absolute_difference_in_changes_between_members_as_percent_of_their_mean_size": null}, "RPBE against rev-vdW-DF2": {"on_each_member's_sign": {"agree": 2, "disagree": 0}, "on_each_pair's_order": {"agree": 0, "disagree": 0, "too_close_to_tell": 1}, "mean_difference": 12.5, "mean_absolute_difference_as_percent_of_the_mean_size": 3.9, "mean_absolute_difference_in_changes_between_members_as_percent_of_their_mean_size": null}}}, {"quantity": "the lowest temperature at which the precursor by itself goes on depositing if its carbon can also become graphite with no barrier, in K", "methods_and_checks": ["Our own mean-field simulations of thermal ALD on one face of the film, every 25 °C from 50 to 650 °C, with rate constants from plane-wave DFT: rev-vdW-DF2's structures and vibrations, and each functional's single points. Doses are 10 Pa of the precursor for 2 s and 100 Pa of each co-reactant for 10 s. optB88-vdW is close kin to rev-vdW-DF2, and RPBE has no dispersion, which can give a molecule a false barrier to landing. The model has only the film's own surface and buries free carbon only where a quantity says so, so it can miss the decomposition that ends a real window. It assumes that by-products never return, so that an uphill cycle can run, that a dose of Si or B limits itself, and that just one layer of a compound film can react in a cycle, and mixes freely. It also assumes that H and a co-reactant's own species don't crowd the precursor's, though in DFT's layers they do. Many windows rest on that, so a note gives rev-vdW-DF2's value with shared crowding where it differs. Each cycle has its own list of steps, whose choice can change a carbon-bearing precursor's growth hundreds of times, and decide whether there is any. A full layer can jam, since a step's products need their whole size in it, which can give a false lack of growth. Growth can be very sensitive to those sizes: making one residue 7% smaller cut one cycle's a hundredfold, and giving fragments that differ only in H their own sizes, in place of one, moved some onsets by over 200 K, in several functionals alike. Growth counts as the film's where it's near its composition, the precursor doesn't go on depositing with its residues, and no one foreign solid stays favoured, with over one atom a nm² of its foreign elements on the face, through all the doses (in unlimited growth, the precursor's) of the last cycle, or of most of the last ones where they swing. One usually is after some dose, so a real film may be impure. Growth doesn't count as self-limited where a longer dose of the precursor, or of a co-reactant with Al or Zn, was found to raise the deposit steeply, to several layers. All four functionals put every checked deposition from a halide, a carbonyl or RuO4 too far uphill, by about half of its enthalpy's mean size, so a lack of growth, or etching, may be false even where they agree. This model missed our pass mark against published processes (70% of each outcome right, and temperatures within 50 K, better than guessing their median and 75% in order). So did an earlier version, whose cases guided its changes. It ran at its own doses, on flat faces, and is fitted to no case, but wasn't built blind to any. Growth counted, self-limited or not, at any temperature that the paper tried, unless one foreign solid stayed favoured. The figures are rev-vdW-DF2's. Its new cases are too few for a pass. Of 6 processes that grew the metal, it grew it in 3, but all of those are just old cases with one more dose. In 6 that grew an oxide or a nitride, it grew no metal, but nothing else either. For 7 precursors, its temperatures of decomposition were a mean 219 K from the published ones (42% of the absolute temperature; +162 K with its sign), or 120 K (23%; +40 K) if their carbon can become graphite, against 85 K for guessing their median. Many of the published ones are only upper bounds, and one is disputed. On the old cases, which are no test of the changes, it grew the metal in 19 of the 24 that did (RPBE in 4, and rev-vdW-DF2 in 2 if every adsorbate crowds every other), and wrongly in 3 of the 11 that didn't. It was off by 78 K (16%; +58 K) in 18 lowest reported temperatures of growth, against 47 K for guessing, and by 267 K (50%; +255 K) in 8 of decomposition, or 126 K (24%; +37 K) with graphite, against 86 K. Temperatures outside 50 to 650 °C count as those ends, and without graphite 9 of the 15 precursors didn't decompose below 650 °C. Most of the processes that grew the metal burn the ligands of Ru, Rh or Ir, and none confirms the model's growth from a chloride, or of a silicide or an aluminide. The model also missed our pass mark on published processes for Co, Cu, Ni, Pt, W and four nitrides, with no silicide or aluminide among them. They were listed beforehand, but the model was then changed after runs on closely related cycles, and a few weren't calculated. In rev-vdW-DF2 it grew the metal in 13 of 15 that did (7 if every adsorbate crowds every other, and 4 in RPBE), though two of those were only a Cu precursor's own decomposition. The count stayed at 13 until more of nitrogen's steps were added, which made it 14, but that came after these results had been seen, so the gain is no test. It grew the metal in just 2 of 12 more that had been set aside as poorer tests. It grew a conducting nitride in 2 of 10 that did, and only from 450 °C. Of 28 that gave an oxide, another nitride or nothing, it wrongly grew the conductor in 11 (4 with that crowding), and nothing in 14. With O₂ or O₃ as the only co-reactant, all 12 processes of Co, Cu, Ni and W really gave oxides, but it gave the metal in 7. It was off by a mean 122 K (23% of the absolute temperature; +89 K with its sign) in 11 lowest reported temperatures of growth, most of all on the nitrides, against 79 K for guessing their median. In 11 temperatures of decomposition, many only bounds and none on Cu or Ni, it was off by 264 K (51%; +264 K), or 135 K (26%; +84 K) with graphite, against 66 K. Those figures count as 650 °C the 2 that didn't grow below that, and the 7 that didn't decompose (1 with graphite)."], "members": [{"member": "Co(0001)", "note": "No temperature can be given in RPBE. The precursor's carbon has no sink in the model's main runs, so any that stays shuts the face, and limits the growth by assumption. A lack of deposition by the precursor alone, or a window's upper end, is therefore no sign that it's stable. In the other limit, if its carbon can also become graphite with no barrier, which may be too easy, the precursor alone first goes on depositing at 250 °C in rev-vdW-DF2. Only bare C atoms and chains become graphite, so any other fragments can jam the face, and delay that by over 100 K. Each functional takes free Co(Me-amd)2 at its own lowest spin, with 1 unpaired electron in rev-vdW-DF2, but 3 in r²SCAN+rVV10. On the face they all began from rev-vdW-DF2's spin, so one that favours another may bind it too weakly, by up to several tenths of an eV. Near or below the simulated amounts of C*, DFT's layers rebuild the face or react, so their saturation is unsure, and a real face may go on reacting.", "rev-vdW-DF2": 523.0, "r²SCAN+rVV10": 573.0, "optB88-vdW": 548.0}, {"member": "CoSi(100)", "note": "Perhaps lower in rev-vdW-DF2, optB88-vdW and RPBE. With shared crowding, 348 K. Any metal from the precursor by itself grows at this compound face's rates, though it would soon cover the face, so such growth may be false. As the precursor lands, a ligand already lets go of much of its hold on the metal, so its binding includes that, and its first barriers aren't those of the whole molecule. Whether a search finds such a form is partly chance, and can make similar precursors' binding differ by over 2 eV. The precursor's carbon has no sink in the model's main runs, so any that stays shuts the face, and limits the growth by assumption. A lack of deposition by the precursor alone, or a window's upper end, is therefore no sign that it's stable. In the other limit, if its carbon can also become graphite with no barrier, which may be too easy, the precursor alone first goes on depositing at 50 °C in rev-vdW-DF2. Only bare C atoms and chains become graphite, so any other fragments can jam the face, and delay that by over 100 K. Each functional takes free Co(Me-amd)2 at its own lowest spin, with 1 unpaired electron in rev-vdW-DF2, but 3 in r²SCAN+rVV10. On the face they all began from rev-vdW-DF2's spin, so one that favours another may bind it too weakly, by up to several tenths of an eV.", "rev-vdW-DF2": 323.0, "r²SCAN+rVV10": 423.0, "optB88-vdW": 323.0, "RPBE": 323.0}, {"member": "CoSi₂(110)", "note": "No temperature can be given in RPBE. With shared crowding, none. The precursor's carbon has no sink in the model's main runs, so any that stays shuts the face, and limits the growth by assumption. A lack of deposition by the precursor alone, or a window's upper end, is therefore no sign that it's stable. In the other limit, if its carbon can also become graphite with no barrier, which may be too easy, the precursor alone first goes on depositing at 350 °C in rev-vdW-DF2. Only bare C atoms and chains become graphite, so any other fragments can jam the face, and delay that by over 100 K. Each functional takes free Co(Me-amd)2 at its own lowest spin, with 1 unpaired electron in rev-vdW-DF2, but 3 in r²SCAN+rVV10. On the face they all began from rev-vdW-DF2's spin, so one that favours another may bind it too weakly, by up to several tenths of an eV.", "rev-vdW-DF2": 623.0, "r²SCAN+rVV10": 698.0, "optB88-vdW": 598.0}, {"member": "CoSi₂(111)", "note": "With shared crowding, 573 K. Any metal from the precursor by itself grows at this compound face's rates, though it would soon cover the face, so such growth may be false. As the precursor lands, a ligand already lets go of much of its hold on the metal, so its binding includes that, and its first barriers aren't those of the whole molecule. Whether a search finds such a form is partly chance, and can make similar precursors' binding differ by over 2 eV. The precursor's carbon has no sink in the model's main runs, so any that stays shuts the face, and limits the growth by assumption. A lack of deposition by the precursor alone, or a window's upper end, is therefore no sign that it's stable. In the other limit, if its carbon can also become graphite with no barrier, which may be too easy, the precursor alone first goes on depositing at 250 °C in rev-vdW-DF2. Only bare C atoms and chains become graphite, so any other fragments can jam the face, and delay that by over 100 K. Each functional takes free Co(Me-amd)2 at its own lowest spin, with 1 unpaired electron in rev-vdW-DF2, but 3 in r²SCAN+rVV10. On the face they all began from rev-vdW-DF2's spin, so one that favours another may bind it too weakly, by up to several tenths of an eV.", "rev-vdW-DF2": 523.0, "r²SCAN+rVV10": 448.0, "optB88-vdW": 548.0, "RPBE": 748.0}], "agreement": {"margin": 25.0, "all methods but RPBE": {"on_each_member's_sign": {"agree": 4, "disagree": 0}, "on_each_pair's_order": {"agree": 4, "disagree": 0, "too_close_to_tell": 2}}, "all methods": {"on_each_member's_sign": {"agree": 4, "disagree": 0}, "on_each_pair's_order": {"agree": 4, "disagree": 0, "too_close_to_tell": 2}}, "r²SCAN+rVV10 against rev-vdW-DF2": {"on_each_member's_sign": {"agree": 4, "disagree": 0}, "on_each_pair's_order": {"agree": 4, "disagree": 0, "too_close_to_tell": 2}, "mean_difference": 37.5, "mean_absolute_difference_as_percent_of_the_mean_size": 15.1, "mean_absolute_difference_in_changes_between_members_as_percent_of_their_mean_size": 61.1}, "optB88-vdW against rev-vdW-DF2": {"on_each_member's_sign": {"agree": 4, "disagree": 0}, "on_each_pair's_order": {"agree": 5, "disagree": 0, "too_close_to_tell": 1}, "mean_difference": 6.25, "mean_absolute_difference_as_percent_of_the_mean_size": 3.8, "mean_absolute_difference_in_changes_between_members_as_percent_of_their_mean_size": 19.4}, "RPBE against rev-vdW-DF2": {"on_each_member's_sign": {"agree": 2, "disagree": 0}, "on_each_pair's_order": {"agree": 1, "disagree": 0}, "mean_difference": 112.0, "mean_absolute_difference_as_percent_of_the_mean_size": 26.6, "mean_absolute_difference_in_changes_between_members_as_percent_of_their_mean_size": 112.5}}}, {"quantity": "the width of the film's window of self-limited growth up to 400 °C, in K (25 for each temperature in it)", "methods_and_checks": ["Our own mean-field simulations of thermal ALD on one face of the film, every 25 °C from 50 to 650 °C, with rate constants from plane-wave DFT: rev-vdW-DF2's structures and vibrations, and each functional's single points. Doses are 10 Pa of the precursor for 2 s and 100 Pa of each co-reactant for 10 s. optB88-vdW is close kin to rev-vdW-DF2, and RPBE has no dispersion, which can give a molecule a false barrier to landing. The model has only the film's own surface and buries free carbon only where a quantity says so, so it can miss the decomposition that ends a real window. It assumes that by-products never return, so that an uphill cycle can run, that a dose of Si or B limits itself, and that just one layer of a compound film can react in a cycle, and mixes freely. It also assumes that H and a co-reactant's own species don't crowd the precursor's, though in DFT's layers they do. Many windows rest on that, so a note gives rev-vdW-DF2's value with shared crowding where it differs. Each cycle has its own list of steps, whose choice can change a carbon-bearing precursor's growth hundreds of times, and decide whether there is any. A full layer can jam, since a step's products need their whole size in it, which can give a false lack of growth. Growth can be very sensitive to those sizes: making one residue 7% smaller cut one cycle's a hundredfold, and giving fragments that differ only in H their own sizes, in place of one, moved some onsets by over 200 K, in several functionals alike. Growth counts as the film's where it's near its composition, the precursor doesn't go on depositing with its residues, and no one foreign solid stays favoured, with over one atom a nm² of its foreign elements on the face, through all the doses (in unlimited growth, the precursor's) of the last cycle, or of most of the last ones where they swing. One usually is after some dose, so a real film may be impure. Growth doesn't count as self-limited where a longer dose of the precursor, or of a co-reactant with Al or Zn, was found to raise the deposit steeply, to several layers. All four functionals put every checked deposition from a halide, a carbonyl or RuO4 too far uphill, by about half of its enthalpy's mean size, so a lack of growth, or etching, may be false even where they agree. This model missed our pass mark against published processes (70% of each outcome right, and temperatures within 50 K, better than guessing their median and 75% in order). So did an earlier version, whose cases guided its changes. It ran at its own doses, on flat faces, and is fitted to no case, but wasn't built blind to any. Growth counted, self-limited or not, at any temperature that the paper tried, unless one foreign solid stayed favoured. The figures are rev-vdW-DF2's. Its new cases are too few for a pass. Of 6 processes that grew the metal, it grew it in 3, but all of those are just old cases with one more dose. In 6 that grew an oxide or a nitride, it grew no metal, but nothing else either. For 7 precursors, its temperatures of decomposition were a mean 219 K from the published ones (42% of the absolute temperature; +162 K with its sign), or 120 K (23%; +40 K) if their carbon can become graphite, against 85 K for guessing their median. Many of the published ones are only upper bounds, and one is disputed. On the old cases, which are no test of the changes, it grew the metal in 19 of the 24 that did (RPBE in 4, and rev-vdW-DF2 in 2 if every adsorbate crowds every other), and wrongly in 3 of the 11 that didn't. It was off by 78 K (16%; +58 K) in 18 lowest reported temperatures of growth, against 47 K for guessing, and by 267 K (50%; +255 K) in 8 of decomposition, or 126 K (24%; +37 K) with graphite, against 86 K. Temperatures outside 50 to 650 °C count as those ends, and without graphite 9 of the 15 precursors didn't decompose below 650 °C. Most of the processes that grew the metal burn the ligands of Ru, Rh or Ir, and none confirms the model's growth from a chloride, or of a silicide or an aluminide. The model also missed our pass mark on published processes for Co, Cu, Ni, Pt, W and four nitrides, with no silicide or aluminide among them. They were listed beforehand, but the model was then changed after runs on closely related cycles, and a few weren't calculated. In rev-vdW-DF2 it grew the metal in 13 of 15 that did (7 if every adsorbate crowds every other, and 4 in RPBE), though two of those were only a Cu precursor's own decomposition. The count stayed at 13 until more of nitrogen's steps were added, which made it 14, but that came after these results had been seen, so the gain is no test. It grew the metal in just 2 of 12 more that had been set aside as poorer tests. It grew a conducting nitride in 2 of 10 that did, and only from 450 °C. Of 28 that gave an oxide, another nitride or nothing, it wrongly grew the conductor in 11 (4 with that crowding), and nothing in 14. With O₂ or O₃ as the only co-reactant, all 12 processes of Co, Cu, Ni and W really gave oxides, but it gave the metal in 7. It was off by a mean 122 K (23% of the absolute temperature; +89 K with its sign) in 11 lowest reported temperatures of growth, most of all on the nitrides, against 79 K for guessing their median. In 11 temperatures of decomposition, many only bounds and none on Cu or Ni, it was off by 264 K (51%; +264 K), or 135 K (26%; +84 K) with graphite, against 66 K. Those figures count as 650 °C the 2 that didn't grow below that, and the 7 that didn't decompose (1 with graphite)."], "members": [{"member": "Co(0001)", "note": "The precursor's carbon has no sink in the model's main runs, so any that stays shuts the face, and limits the growth by assumption. A lack of deposition by the precursor alone, or a window's upper end, is therefore no sign that it's stable. In the other limit, if its carbon can also become graphite with no barrier, which may be too easy, the precursor alone first goes on depositing at 250 °C in rev-vdW-DF2. Only bare C atoms and chains become graphite, so any other fragments can jam the face, and delay that by over 100 K. Each functional takes free Co(Me-amd)2 at its own lowest spin, with 1 unpaired electron in rev-vdW-DF2, but 3 in r²SCAN+rVV10. On the face they all began from rev-vdW-DF2's spin, so one that favours another may bind it too weakly, by up to several tenths of an eV. Near or below the simulated amounts of C*, DFT's layers rebuild the face or react, so their saturation is unsure, and a real face may go on reacting.", "rev-vdW-DF2": 0.0, "r²SCAN+rVV10": 0.0, "optB88-vdW": 0.0, "RPBE": 0.0}, {"member": "CoSi(100)", "note": "Any metal from the precursor by itself grows at this compound face's rates, though it would soon cover the face, so such growth may be false. As the precursor lands, a ligand already lets go of much of its hold on the metal, so its binding includes that, and its first barriers aren't those of the whole molecule. Whether a search finds such a form is partly chance, and can make similar precursors' binding differ by over 2 eV. The precursor's carbon has no sink in the model's main runs, so any that stays shuts the face, and limits the growth by assumption. A lack of deposition by the precursor alone, or a window's upper end, is therefore no sign that it's stable. In the other limit, if its carbon can also become graphite with no barrier, which may be too easy, the precursor alone first goes on depositing at 50 °C in rev-vdW-DF2. Only bare C atoms and chains become graphite, so any other fragments can jam the face, and delay that by over 100 K. Each functional takes free Co(Me-amd)2 at its own lowest spin, with 1 unpaired electron in rev-vdW-DF2, but 3 in r²SCAN+rVV10. On the face they all began from rev-vdW-DF2's spin, so one that favours another may bind it too weakly, by up to several tenths of an eV. In rev-vdW-DF2 at 150 to 200 °C a dose converts or removes nearly all of the main solid in the one layer within reach, so with a deeper reach it might go on.", "rev-vdW-DF2": 0.0, "r²SCAN+rVV10": 0.0, "optB88-vdW": 0.0, "RPBE": 0.0}, {"member": "CoSi₂(110)", "note": "The precursor's carbon has no sink in the model's main runs, so any that stays shuts the face, and limits the growth by assumption. A lack of deposition by the precursor alone, or a window's upper end, is therefore no sign that it's stable. In the other limit, if its carbon can also become graphite with no barrier, which may be too easy, the precursor alone first goes on depositing at 350 °C in rev-vdW-DF2. Only bare C atoms and chains become graphite, so any other fragments can jam the face, and delay that by over 100 K. Each functional takes free Co(Me-amd)2 at its own lowest spin, with 1 unpaired electron in rev-vdW-DF2, but 3 in r²SCAN+rVV10. On the face they all began from rev-vdW-DF2's spin, so one that favours another may bind it too weakly, by up to several tenths of an eV.", "rev-vdW-DF2": 0.0, "r²SCAN+rVV10": 0.0, "optB88-vdW": 0.0, "RPBE": 0.0}, {"member": "CoSi₂(111)", "note": "With shared crowding, 0 K. At 300 °C rev-vdW-DF2 favours solid C after Co(Me-amd)2, by 1.13 eV an atom. The model keeps such atoms on top, for another dose to remove, so a real film may be less pure, or that solid. Any metal from the precursor by itself grows at this compound face's rates, though it would soon cover the face, so such growth may be false. As the precursor lands, a ligand already lets go of much of its hold on the metal, so its binding includes that, and its first barriers aren't those of the whole molecule. Whether a search finds such a form is partly chance, and can make similar precursors' binding differ by over 2 eV. The precursor's carbon has no sink in the model's main runs, so any that stays shuts the face, and limits the growth by assumption. A lack of deposition by the precursor alone, or a window's upper end, is therefore no sign that it's stable. In the other limit, if its carbon can also become graphite with no barrier, which may be too easy, the precursor alone first goes on depositing at 250 °C in rev-vdW-DF2. Only bare C atoms and chains become graphite, so any other fragments can jam the face, and delay that by over 100 K. Each functional takes free Co(Me-amd)2 at its own lowest spin, with 1 unpaired electron in rev-vdW-DF2, but 3 in r²SCAN+rVV10. On the face they all began from rev-vdW-DF2's spin, so one that favours another may bind it too weakly, by up to several tenths of an eV. In rev-vdW-DF2 at 150 to 400 °C a dose converts or removes nearly all of the main solid in the one layer within reach, so with a deeper reach it might go on.", "rev-vdW-DF2": 50.0, "r²SCAN+rVV10": 0.0, "optB88-vdW": 25.0, "RPBE": 100.0}], "agreement": {"margin": 25.0, "all methods but RPBE": {"on_each_member's_sign": {"agree": 0, "disagree": 0, "too_close_to_tell": 4}, "on_each_pair's_order": {"agree": 0, "disagree": 0, "too_close_to_tell": 6}}, "all methods": {"on_each_member's_sign": {"agree": 0, "disagree": 0, "too_close_to_tell": 4}, "on_each_pair's_order": {"agree": 0, "disagree": 0, "too_close_to_tell": 6}}, "r²SCAN+rVV10 against rev-vdW-DF2": {"on_each_member's_sign": {"agree": 0, "disagree": 0, "too_close_to_tell": 4}, "on_each_pair's_order": {"agree": 0, "disagree": 0, "too_close_to_tell": 6}, "mean_difference": -12.5, "mean_absolute_difference_as_percent_of_the_mean_size": null, "mean_absolute_difference_in_changes_between_members_as_percent_of_their_mean_size": null}, "optB88-vdW against rev-vdW-DF2": {"on_each_member's_sign": {"agree": 0, "disagree": 0, "too_close_to_tell": 4}, "on_each_pair's_order": {"agree": 0, "disagree": 0, "too_close_to_tell": 6}, "mean_difference": -6.25, "mean_absolute_difference_as_percent_of_the_mean_size": null, "mean_absolute_difference_in_changes_between_members_as_percent_of_their_mean_size": null}, "RPBE against rev-vdW-DF2": {"on_each_member's_sign": {"agree": 1, "disagree": 0, "too_close_to_tell": 3}, "on_each_pair's_order": {"agree": 3, "disagree": 0, "too_close_to_tell": 3}, "mean_difference": 12.5, "mean_absolute_difference_as_percent_of_the_mean_size": null, "mean_absolute_difference_in_changes_between_members_as_percent_of_their_mean_size": null}}}]}